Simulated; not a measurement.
{"formula": "TlTaPS5", "space_group": "C2/m", "property": "orbital make-up of the electronic states", "method": {"name": "r²SCAN+rVV10, with Löwdin's projections of the states", "program": "our DFT code", "known_error": "In our tests on 61 crystals, our DFT code and VASP agreed within 0.05 eV on a centre and 1 point on a share nine times in ten, but another choice of orbitals often changes a share by 10 to 60% of itself, and typically moves a centre by 0.1 eV, or by 0.3 for an early metal's d and 0.7 for a metal's p."}, "notes": ["Our DFT code projects the states on free atoms' orbitals, made orthogonal by Löwdin's method, and our own script averages over energy, so counts and shares are approximate.", "A shell's centre is the mean energy of the middle 80% of its filled states, over all its element's atoms, and its marks are the means around their 10% and 90% points. Its count includes its share of the bonds, so a formally empty shell has one too.", "Energies are from the valence-band top, and states are counted down to −17 eV. A shell may have gaps between its marks, so its centre is a mean and needn't be a level. Weight in a distant band can pull a mark far out, and the centre too.", "The shares of the highest filled and the lowest empty state are means over any states that are degenerate with them. Those within 0.3 eV can differ, since a flatter band nearby can outweigh that state.", "The rest of the states lies in shells that aren't named, such as most elements' outer s, or in no orbital, as between the atoms. Most metals' empty p shells aren't projected on, so their neighbours' counts and shares take in part of that weight.", "These states are calculated without spin–orbit coupling, which would split Ta 5d and Tl 6p.", "The remaining notes are on the crystal's structure and ground state.", "Without spin–orbit coupling, a narrow gap in r²SCAN+rVV10 of a compound of Sb, Te, Hg or Tl can be too wide as well as too narrow."], "structure": {"cell": {"a": 17.836, "b": 6.95, "c": 6.377, "beta": 100.74}, "sites": [["Tl", "4i", 0.2252, 0, 0.2139], ["Ta", "4g", 0, 0.2023, 0], ["P", "4i", 0.367, 0, 0.7781], ["S", "4i", 0.074, 0, 0.8246], ["S", "4i", 0.2539, 0, 0.7215], ["S", "4i", 0.4155, 0, 0.099], ["S", "8j", 0.087, 0.2616, 0.3446]], "relaxed_in": "r²SCAN+rVV10", "starting_structure": "a guess, made by putting other elements into another crystal's structure, and relaxing or resizing it with learned potentials"}, "values": {"filled_shells": {"Tl 6s": {"electrons_per_atom": 2.0, "centre_eV": -4.79, "lower_mark_eV": -6.4, "upper_mark_eV": -1.8}, "Tl 6p": {"electrons_per_atom": 0.8, "centre_eV": null, "lower_mark_eV": null, "upper_mark_eV": -2.0}, "Ta 5d": {"electrons_per_atom": 3.7, "centre_eV": null, "lower_mark_eV": null, "upper_mark_eV": -0.1}, "P 3p": {"electrons_per_atom": 2.8, "centre_eV": null, "lower_mark_eV": null, "upper_mark_eV": -5.0}, "S 3p": {"electrons_per_atom": 4.4, "centre_eV": -3.49, "lower_mark_eV": -6.4, "upper_mark_eV": -1.7}}, "shares_within_0.3_eV_of_the_valence_band_top_percent": {"Ta 5d": 73, "S 3p": 21, "Tl 6p": 1, "the rest": 5}, "shares_within_0.3_eV_of_the_conduction_band_bottom_percent": {"Ta 5d": 45, "S 3p": 34, "Tl 6p": 7, "Tl 6s": 1, "P 3p": 1, "the rest": 10}, "shares_of_the_highest_filled_state_percent": {"Ta 5d": 71, "S 3p": 25, "the rest": 3}, "shares_of_the_lowest_empty_state_percent": {"S 3p": 39, "Ta 5d": 37, "Tl 6p": 9, "Tl 6s": 1, "the rest": 13}}, "ground_state": {"method": "r²SCAN+rVV10", "program": "our DFT code", "energy_above_hull_meV_per_atom": 13, "magnetic_order": "none"}, "notes_on_the_results": {"notes": ["Part of Tl 6p lies far down, among the s bands, which pull its lower mark down to −12.5 eV, and can pull its centre too, which comes out at −4.38 eV, so neither is given as a value.", "Part of Ta 5d lies far down, among the s bands, which pull its lower mark down to −9.6 eV, and can pull its centre too, which comes out at −3.36 eV, so neither is given as a value.", "Part of P 3p lies far down, among the s bands, which pull its lower mark down to −14.1 eV, and can pull its centre too, which comes out at −8.89 eV, so neither is given as a value."]}, "run_times": {"this_property": ["Our DFT code, r²SCAN+rVV10 single point with density of states (16 atoms, 5×5×5 k-mesh, 9×9×9 k-mesh for the density of states): 86 s on 16 vCPUs (Intel Xeon)."]}}